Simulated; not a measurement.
{"formula": "Sc5Al2Te2", "space_group": "Cmce", "property": "magnetic ground state among collinear orders", "method": {"name": "r²SCAN", "program": "dft", "known_error": "On metals with no moment on V to Ni or in an f shell in our tests, it told rightly whether a magnet has a net moment or is an antiferromagnet in 4 of 7, gave moments to 7 of 18 that have no magnetic order, and made weak magnets' moments several times too large. Its competing phases and elements may have used any of our builds. Put on one zero, their energies agreed within 0.13 meV per atom in nine of ten, but about one magnetic run in fifty ended in another state."}, "notes": ["The moments are spins alone, and a site's is that within a sphere whose radius is about 0.4 of its atom's shortest bond.", "A label such as Sc1 counts that element's sites, in the structure's order.", "The values with spin–orbit coupling rest on a further run, with no atom moved and the spins started along c. All the others leave it out.", "The polarisation is averaged over about 0.1 eV.", "r²SCAN can give a metal moments that are too large, or that the real one lacks, and can choose the wrong order."], "caution": "Some of these results are doubtful; see the notes after them.", "structure": {"cell": {"a": 14.62, "b": 7.487, "c": 7.497}, "sites": [["Sc", "4a", 0, 0, 0], ["Sc", "16g", 0.1276, 0.1666, 0.3321], ["Al", "8f", 0, 0.1279, 0.6255], ["Te", "8d", 0.2054, 0, 0]], "relaxed_in": "r²SCAN", "starting_structure": "a guess, made by putting other elements into another crystal's structure, and relaxing or resizing it with learned potentials"}, "values": {"magnetic_order": "ferromagnetic", "kind_of_order_is_decided_in_this_method": true, "net_moment_μB_per_formula_unit": 1.69, "magnetisation_T": 0.096, "site_moments_μB": {"Sc1": 0.34, "Sc2": 0.16}, "spin_polarisation_at_fermi_level_percent": 25, "with_spin_orbit": {"sizes_of_spin_moments_μB": {"Sc": {"from": 0.2, "to": 0.38}}, "net_spin_moment_μB_per_formula_unit": 1.97}, "without_it_on_the_same_k_points": {"sizes_of_spin_moments_μB": {"Sc": {"from": 0.2, "to": 0.38}}, "net_spin_moment_μB_per_formula_unit": 1.97}, "list_of_orders": [{"order": "parallel spins (0.3 μB on only 1/5 of the Sc)", "energy_meV_per_magnetic_atom": 0}, {"order": "another order (0.3 μB on only 1/5 of the Sc)", "energy_meV_per_magnetic_atom": 11.7}, {"order": "spins opposed in half of the Sc1–Sc1 pairs at 5.30 Å (0.2 μB on only 1/5 of the Sc)", "energy_meV_per_magnetic_atom": 19.9}]}, "ground_state": {"method": "r²SCAN", "program": "dft", "energy_above_hull_meV_per_atom": 0}, "notes_on_the_results": {"notes": ["By their coarse meshes of k-points, the list's energies can be several meV off.", "The pairs that Te bridges at over 140° are Sc–Te–Sc at 5.73 Å (144°) and 5.75 Å (145°).", "This is the lowest state found from ten collinear starts. The list's distances and energies, per magnetic atom, are from rougher runs with fewer k-points, on the structure relaxed from parallel spins. With the full k-points, and relaxed only where that promised a gain, the best other state of short period lies 18.4 meV per magnetic atom higher. Most of the moment lies outside the spheres of the atoms that count as magnetic, so these energies aren't couplings between those atoms' spins. An order that turns over less often, as with two layers up and two down, or unevenly, as with one spin in four, lies closer to parallel spins, at +12.5 meV per magnetic atom with the full k-points, but isn't counted as the best other state. The list leaves out further states, from +17.9 up. The atoms that count as magnetic here are 1/5 of the Sc."]}}